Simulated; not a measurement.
{"series": "Paramagnetic defects on a site of N in orthorhombic Si₂N₂O, at the charge 0", "what_changes": "what is there (a small v is a vacancy)", "about": "These values are gathered from the members' own records, and the series may have further members that aren't given here. A pair of members is compared in the methods that have both. The methods disagree on it if two put it in opposite orders, each by more than any stated margin, and it's otherwise too close to tell if one is within that margin. Signs are counted likewise. A percentage is null where the mean size is within the margin. Agreement between methods doesn't show that they're right.", "quantities": [{"quantity": "the principal hyperfine coupling of ¹⁴N, for the shell and along the axis where it's largest in HSE06, in MHz", "methods_and_checks": ["These are calculated by DFT in VASP, in HSE06, a dielectric-dependent PBE0, r²SCAN and PBEsol, all at HSE06's static structure, with no spin–orbit coupling. Even in the hybrids, a small isotropic part can be off by tens of per cent or more for that reason, as each record's tests on radicals show. Each cell has one k-point. For the same spin density a coupling goes as 1/S. Against measured couplings, HSE06's median error in size was 7% for nuclei other than transition-metal guests' own, which passed our check, and 39% for those, which missed it: d³ and d⁵ ions were too small, and the d⁷ and d⁸ ions of Co, Ni and Cu too large."], "members": [{"member": "C_N, S = 1/2", "HSE06": 10.4, "DD-PBE0": 10.3, "r²SCAN": 11.8, "PBEsol": 10.8}, {"member": "O_N, S = 1/2", "note": "never the lowest charge", "HSE06": 29.7, "DD-PBE0": 29.8, "r²SCAN": 31.5, "PBEsol": 29.5}, {"member": "v_N, S = 1/2", "note": "perhaps not the lowest state", "HSE06": 21.9, "DD-PBE0": 22.2, "r²SCAN": 23.2, "PBEsol": 20.8}], "agreement": {"margin": 1.0, "all methods": {"on_each_member's_sign": {"agree": 3, "disagree": 0}, "on_each_pair's_order": {"agree": 3, "disagree": 0}}, "DD-PBE0 against HSE06": {"on_each_member's_sign": {"agree": 3, "disagree": 0}, "on_each_pair's_order": {"agree": 3, "disagree": 0}, "mean_difference": 0.1, "mean_absolute_difference_as_percent_of_the_mean_size": 0.8, "mean_absolute_difference_in_changes_between_members_as_percent_of_their_mean_size": 2.1}, "r²SCAN against HSE06": {"on_each_member's_sign": {"agree": 3, "disagree": 0}, "on_each_pair's_order": {"agree": 3, "disagree": 0}, "mean_difference": 1.5, "mean_absolute_difference_as_percent_of_the_mean_size": 7.3, "mean_absolute_difference_in_changes_between_members_as_percent_of_their_mean_size": 2.6}, "PBEsol against HSE06": {"on_each_member's_sign": {"agree": 3, "disagree": 0}, "on_each_pair's_order": {"agree": 3, "disagree": 0}, "mean_difference": -0.3, "mean_absolute_difference_as_percent_of_the_mean_size": 2.7, "mean_absolute_difference_in_changes_between_members_as_percent_of_their_mean_size": 7.8}}}, {"quantity": "the principal hyperfine coupling of ¹⁷O, for the shell and along the axis where it's largest in HSE06, in MHz", "methods_and_checks": ["These are calculated by DFT in VASP, in HSE06, a dielectric-dependent PBE0, r²SCAN and PBEsol, all at HSE06's static structure, with no spin–orbit coupling. Even in the hybrids, a small isotropic part can be off by tens of per cent or more for that reason, as each record's tests on radicals show. Each cell has one k-point. For the same spin density a coupling goes as 1/S. Against measured couplings, HSE06's median error in size was 7% for nuclei other than transition-metal guests' own, which passed our check, and 39% for those, which missed it: d³ and d⁵ ions were too small, and the d⁷ and d⁸ ions of Co, Ni and Cu too large."], "members": [{"member": "C_N, S = 1/2", "HSE06": -25.3, "DD-PBE0": -25.3, "r²SCAN": -27.7, "PBEsol": -25.5}, {"member": "O_N, S = 1/2", "note": "never the lowest charge", "HSE06": -66.1, "DD-PBE0": -67.0, "r²SCAN": -71.4, "PBEsol": -62.6}, {"member": "v_N, S = 1/2", "note": "perhaps not the lowest state", "HSE06": -65.8, "DD-PBE0": -66.8, "r²SCAN": -70.1, "PBEsol": -61.2}], "agreement": {"margin": 1.0, "all methods": {"on_each_member's_sign": {"agree": 3, "disagree": 0}, "on_each_pair's_order": {"agree": 2, "disagree": 0, "too_close_to_tell": 1}}, "DD-PBE0 against HSE06": {"on_each_member's_sign": {"agree": 3, "disagree": 0}, "on_each_pair's_order": {"agree": 2, "disagree": 0, "too_close_to_tell": 1}, "mean_difference": -0.633, "mean_absolute_difference_as_percent_of_the_mean_size": 1.2, "mean_absolute_difference_in_changes_between_members_as_percent_of_their_mean_size": 2.5}, "r²SCAN against HSE06": {"on_each_member's_sign": {"agree": 3, "disagree": 0}, "on_each_pair's_order": {"agree": 2, "disagree": 0, "too_close_to_tell": 1}, "mean_difference": -4.0, "mean_absolute_difference_as_percent_of_the_mean_size": 7.6, "mean_absolute_difference_in_changes_between_members_as_percent_of_their_mean_size": 7.1}, "PBEsol against HSE06": {"on_each_member's_sign": {"agree": 3, "disagree": 0}, "on_each_pair's_order": {"agree": 2, "disagree": 0, "too_close_to_tell": 1}, "mean_difference": 2.63, "mean_absolute_difference_as_percent_of_the_mean_size": 5.3, "mean_absolute_difference_in_changes_between_members_as_percent_of_their_mean_size": 11.8}}}, {"quantity": "the principal hyperfine coupling of ²⁹Si, for the shell and along the axis where it's largest in HSE06, in MHz", "methods_and_checks": ["These are calculated by DFT in VASP, in HSE06, a dielectric-dependent PBE0, r²SCAN and PBEsol, all at HSE06's static structure, with no spin–orbit coupling. Even in the hybrids, a small isotropic part can be off by tens of per cent or more for that reason, as each record's tests on radicals show. Each cell has one k-point. For the same spin density a coupling goes as 1/S. Against measured couplings, HSE06's median error in size was 7% for nuclei other than transition-metal guests' own, which passed our check, and 39% for those, which missed it: d³ and d⁵ ions were too small, and the d⁷ and d⁸ ions of Co, Ni and Cu too large."], "members": [{"member": "C_N, S = 1/2", "HSE06": 39.0, "DD-PBE0": 40.4, "r²SCAN": 40.0, "PBEsol": 32.6}, {"member": "O_N, S = 1/2", "note": "never the lowest charge", "HSE06": -1105.0, "DD-PBE0": -1113.0, "r²SCAN": -1118.0, "PBEsol": -1057.0}, {"member": "v_N, S = 1/2", "note": "perhaps not the lowest state", "HSE06": -763.0, "DD-PBE0": -773.0, "r²SCAN": -783.0, "PBEsol": -717.0}], "agreement": {"margin": 1.0, "all methods": {"on_each_member's_sign": {"agree": 3, "disagree": 0}, "on_each_pair's_order": {"agree": 3, "disagree": 0}}, "DD-PBE0 against HSE06": {"on_each_member's_sign": {"agree": 3, "disagree": 0}, "on_each_pair's_order": {"agree": 3, "disagree": 0}, "mean_difference": -5.53, "mean_absolute_difference_as_percent_of_the_mean_size": 1.0, "mean_absolute_difference_in_changes_between_members_as_percent_of_their_mean_size": 1.0}, "r²SCAN against HSE06": {"on_each_member's_sign": {"agree": 3, "disagree": 0}, "on_each_pair's_order": {"agree": 3, "disagree": 0}, "mean_difference": -10.7, "mean_absolute_difference_as_percent_of_the_mean_size": 1.8, "mean_absolute_difference_in_changes_between_members_as_percent_of_their_mean_size": 1.8}, "PBEsol against HSE06": {"on_each_member's_sign": {"agree": 3, "disagree": 0}, "on_each_pair's_order": {"agree": 3, "disagree": 0}, "mean_difference": 29.2, "mean_absolute_difference_as_percent_of_the_mean_size": 5.3, "mean_absolute_difference_in_changes_between_members_as_percent_of_their_mean_size": 4.8}}}]}